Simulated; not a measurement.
{"material": "Pnnm RuAs₂(010) on P-3m1 La₂O₃(0001)", "family": "junctions of semiconductors and insulators", "design": {"substrate": "La2O3", "film": "RuAs2", "fit": 1}, "method": "One abrupt interface between two stoichiometric slabs in vacuum, at 0 K, with the film strained to the substrate. Indices are on the axes of each space group's standard setting. Each crystal was relaxed beforehand in r²SCAN+rVV10 in VASP. The learned potential PET-MAD ranked its faces and endings, and with D3 chose the arrangement, and but for magnetic metals and some other magnets set the film's thinning and inner displacements and each slab's far face, which DFT holds as they are. r²SCAN+rVV10 in our DFT code (PAW, 480 eV, dipole correction) relaxed up to 6 Å on each side of the interface, and the same atoms of each slab alone, for up to three pairs of endings. The values are those of the pair with the highest work of separation less the cost of its two cuts, which is the potential's less what the bare slabs gain in DFT. Band edges are those of the unstrained bulk crystals in HSE06, plus any spin–orbit shift from r²SCAN in VASP, lined up by the atoms' potentials in each slab's middle, and followed to the interface along any field there.", "check_against_measurements": {"summary": "The valence offsets were compared with published measurements on 103 pairs, whatever face was measured, and the conduction offsets on 40, many of them derived from measured gaps. They were 0.91 and 0.93 eV off (root mean square). Half of the valence offsets were within 0.38 eV, but 19 missed by over 1 eV, and the worst by 3.9 eV. Sorted afterwards, those with a face that is said to be made neutral by a partly filled plane, or with a warning of a field, did no better than predicting no change, and those with a gap of over 6 eV were about 1.2 eV off. The work and the dipole are unchecked. About a fifth of the library was added after this comparison: most of its magnets, ordered alloys and semimetals, every crystal of over 24 atoms, and those with Pr, Nd or a noble gas.", "properties": {"valence offset": {"bar": "missed, with a mean error in a change of 0.92 eV, against a bar of 0.35 and 1.76 for predicting no change", "least_change_taken_as_resolved": "0.95 eV"}, "conduction offset": {"bar": "missed, with a mean error in a change of 0.70 eV, against a bar of 0.35 and 1.42 for predicting no change", "least_change_taken_as_resolved": "0.95 eV"}}}, "warnings": ["Nothing tests how far the two crystals would react in time, or whether this interface could be grown. Other faces, endings or oxygen contents can give very different values."], "caution": "Some of these results are doubtful; see the notes after them.", "substrate": {"formula": "La2O3", "space_group": "P-3m1", "lattice_lengths_A": [3.924, 3.924, 6.077], "face": "(0001)", "cells_in_the_ending": 1, "outer_planes_before_relaxing": "O, La at 0.7 Å, O at 2.1 Å", "on_the_relaxed_bare_face": "each element's outermost atom lies at a depth of 0.0 Å for O and 0.6 Å for La", "hse06_gap_eV": 5.27, "r2scan_rvv10_gap_without_spin_orbit_coupling_eV": 4.18, "spin_orbit_coupling_included": true, "bare_ionisation_energy_eV": 6.37, "bare_electron_affinity_eV": 1.09}, "film": {"formula": "RuAs2", "space_group": "Pnnm", "lattice_lengths_A": [5.427, 6.193, 2.992], "face": "(010)", "cells_in_the_ending": 1, "outer_planes_before_relaxing": "As, Ru at 0.8 Å, As at 1.7 Å", "on_the_relaxed_bare_face": "each element's outermost atom lies at a depth of 0.0 Å for As and 1.1 Å for Ru", "note": "The lattice lengths are the unstrained crystal's, and the bare levels the strained film's.", "hse06_gap_eV": 1.0, "r2scan_rvv10_gap_without_spin_orbit_coupling_eV": 0.62, "spin_orbit_coupling_included": true, "bare_ionisation_energy_eV": 5.87, "bare_electron_affinity_eV": 4.87}, "fit": "6 cells of RuAs₂(010) on 7 of La₂O₃(0001), with [10-3] along [5-4-10], in 93.3 Å² and 249 atoms; the film is strained by +0.2% and −4.3% in the plane and +1.3% along its normal", "values": {"valence_offset_eV": 1.99, "conduction_offset_eV": -2.28, "work_of_separation_J_per_m2": 0.56, "shortest_distance_across_A": 1.79, "interface_dipole_eV": 1.5, "alignment": "straddling (type I), with the lower conduction edge in RuAs₂ and the higher valence edge in RuAs₂"}, "standard_errors": {}, "definitions": {"valence_offset_eV": "The film's valence edge less the substrate's.", "conduction_offset_eV": "The film's conduction edge less the substrate's.", "work_of_separation_J_per_m2": "The energy to part the interface into two relaxed slabs, with the film still strained.", "shortest_distance_across_A": "The shortest distance between an atom of the substrate and one of the film.", "interface_dipole_eV": "How far joining raises the film's levels against the substrate's, from where a common vacuum level puts them."}, "search": ["the learned potential PET-MAD, with D3's dispersion, relaxed 32 placings, and has a work of separation of 0.95 J/m² for this one", "La₂O₃ ends, before relaxing and in one cell of its face, in O, La at 0.7 Å, O at 2.1 Å", "RuAs₂ ends, before relaxing and in one cell of its face, in As, Ru at 0.8 Å, As at 1.7 Å"], "other_endings": [], "bonding": "shortest distance across 1.79 Å (As–O, the film's atom first); contacts within 1.17 times their covalent radii and 0.7 Å of both atoms' shortest: As–O 1.1 per nm² at 1.79 Å, Ru–O 2.1 per nm² at 2.22–2.33 Å, As–La 8.6 per nm² at 2.98–3.67 Å, Ru–La 2.1 per nm² at 3.58–3.64 Å", "structure": {"cell_A": [[-1.962, 10.195, 0.0], [-7.848, -6.797, 0.0], [0.0, 0.0, 56.0]], "symbols": "O La O La O O La O La O O La O La O O La O La O O La O La O O La O La O O La O La O O La O La O O La O La O O La O La O O La O La O O La O La O O La O La O O La O La O O La O La O O La O La O O La O La O O La O La O O La O La O O La O La O O La O La O As Ru As As Ru As As Ru As As Ru As As Ru As As Ru As As Ru As As Ru As As Ru As As Ru As As Ru As As Ru As As Ru As As Ru As As Ru As As Ru As As Ru As As Ru As As Ru As As Ru As As Ru As As Ru As As Ru As As Ru As As Ru As As Ru As As Ru As As Ru As As Ru As As Ru As As Ru As As Ru As As Ru As As Ru As As Ru As As Ru As As Ru As As Ru As As Ru As As Ru As As Ru As As Ru As As Ru As As Ru As As Ru As As Ru As As Ru As As Ru As", "substrate_atoms": 105, "positions_from_the_learned_potential_A": [[-5.89, -1.14, 6.95], [-3.93, -2.27, 7.58], [-5.88, -3.39, 9.12], [-5.89, -1.13, 10.61], [-3.92, -2.26, 11.28], [-5.89, -1.13, 13.05], [-3.92, -2.27, 13.71], [-5.89, -3.4, 15.2], [-5.89, -1.13, 16.69], [-3.92, -2.27, 17.35], [-5.93, -1.07, 19.22], [-3.9, -2.2, 19.78], [-5.88, -3.41, 21.45], [-5.93, -1.14, 22.74], [-4.12, -2.42, 23.87], [-7.85, 2.26, 6.95], [-5.89, 1.13, 7.58], [-7.85, 0.01, 9.12], [-7.85, 2.26, 10.61], [-5.88, 1.13, 11.28], [-7.85, 2.27, 13.05], [-5.89, 1.13, 13.71], [-7.85, 0.0, 15.2], [-7.85, 2.27, 16.69], [-5.89, 1.13, 17.35], [-7.9, 2.16, 19.24], [-5.89, 1.19, 19.8], [-7.97, -0.85, 21.59], [-7.85, 2.48, 22.71], [-5.96, 1.14, 22.24], [-3.93, 2.26, 6.95], [-1.96, 1.13, 7.58], [-3.92, 0.01, 9.12], [-3.93, 2.26, 10.61], [-1.96, 1.13, 11.28], [-3.92, 2.27, 13.05], [-1.96, 1.13, 13.71], [-3.92, 0.0, 15.2], [-3.92, 2.27, 16.69], [-1.96, 1.13, 17.35], [-3.91, 2.29, 19.3], [-1.85, 1.08, 19.85], [-3.47, -0.13, 21.38], [-3.81, 2.07, 22.7], [-3.5, 0.39, 24.15], [-5.89, 5.66, 6.95], [-3.93, 4.53, 7.58], [-5.88, 3.4, 9.12], [-5.89, 5.66, 10.61], [-3.92, 4.53, 11.28], [-5.89, 5.66, 13.05], [-3.92, 4.53, 13.71], [-5.89, 3.4, 15.2], [-5.89, 5.66, 16.69], [-3.92, 4.53, 17.35], [-5.87, 5.72, 19.1], [-4.02, 4.56, 19.87], [-6.18, 3.72, 21.24], [-5.8, 5.57, 22.7], [-3.66, 4.53, 22.32], [-7.85, -4.53, 6.95], [-7.85, 4.53, 7.58], [-7.85, -6.79, 9.12], [-7.85, -4.53, 10.61], [-7.85, 4.53, 11.28], [-7.85, -4.53, 13.05], [-7.85, 4.53, 13.71], [0.0, 0.0, 15.2], [-7.85, -4.53, 16.69], [-7.85, 4.53, 17.35], [-7.85, -4.52, 19.05], [-7.86, 4.56, 19.75], [-7.54, -6.49, 21.4], [-7.55, -4.49, 22.95], [-7.58, 4.57, 23.92], [-1.96, 5.66, 6.95], [-7.85, -2.27, 7.58], [-1.96, 3.4, 9.12], [-1.96, 5.66, 10.61], [-7.85, -2.26, 11.28], [-1.96, 5.66, 13.05], [-7.85, -2.27, 13.71], [-1.96, 3.4, 15.2], [-1.96, 5.66, 16.69], [-7.85, -2.27, 17.35], [-2.03, 5.65, 19.24], [-7.87, -2.33, 19.79], [-1.63, 2.69, 21.66], [-1.79, 5.58, 23.16], [-7.64, -2.44, 23.97], [-1.96, -1.14, 6.95], [-1.96, 7.92, 7.58], [-3.92, 6.8, 9.12], [-1.96, -1.13, 10.61], [-1.96, 7.93, 11.28], [-1.96, -1.13, 13.05], [-1.96, 7.93, 13.71], [-3.92, 6.8, 15.2], [-1.96, -1.13, 16.69], [-1.96, 7.93, 17.35], [-1.86, -1.18, 19.12], [-2.01, 7.88, 19.95], [-4.46, 7.17, 21.45], [-2.13, -1.27, 23.02], [-1.93, 7.88, 22.58], [-7.66, -3.16, 49.05], [-7.98, -5.42, 48.05], [-2.44, 1.36, 47.29], [-7.36, -4.88, 45.87], [-3.11, 0.78, 45.01], [-0.84, 0.77, 44.16], [-7.7, -3.19, 42.74], [-8.02, -5.46, 41.89], [-2.46, 1.34, 41.03], [-7.37, -4.89, 39.61], [-3.12, 0.77, 38.75], [-0.84, 0.77, 37.9], [-7.7, -3.19, 36.47], [-8.02, -5.46, 35.62], [-2.46, 1.34, 34.76], [-7.37, -4.89, 33.33], [-3.12, 0.77, 32.48], [-0.84, 0.77, 31.63], [-7.69, -3.18, 30.18], [-8.01, -5.43, 29.34], [-2.46, 1.35, 28.47], [-7.32, -4.84, 27.02], [-3.1, 0.8, 26.21], [-0.79, 0.74, 25.41], [-3.73, 0.24, 49.05], [-4.05, -2.02, 48.05], [-6.36, -2.04, 47.29], [-3.43, -1.48, 45.87], [-7.04, -2.62, 45.01], [-4.76, -2.63, 44.16], [-3.77, 0.21, 42.74], [-4.1, -2.06, 41.89], [-6.39, -2.06, 41.03], [-3.44, -1.49, 39.61], [-7.04, -2.63, 38.75], [-4.76, -2.62, 37.9], [-3.77, 0.21, 36.47], [-4.1, -2.06, 35.62], [-6.39, -2.06, 34.76], [-3.44, -1.49, 33.33], [-7.04, -2.63, 32.48], [-4.76, -2.62, 31.63], [-3.77, 0.2, 30.19], [-4.11, -2.06, 29.33], [-6.38, -2.05, 28.43], [-3.38, -1.42, 27.12], [-7.04, -2.5, 26.13], [-4.71, -2.65, 25.56], [-7.66, 4.77, 49.05], [-7.98, 2.51, 48.05], [-2.44, 9.29, 47.29], [-7.36, 3.05, 45.87], [-3.11, 8.71, 45.01], [-8.69, 1.9, 44.16], [-7.7, 4.74, 42.74], [-8.02, 2.47, 41.89], [-2.46, 9.27, 41.03], [-7.37, 3.04, 39.61], [-3.12, 8.7, 38.75], [-8.68, 1.91, 37.9], [-7.7, 4.74, 36.47], [-8.02, 2.47, 35.62], [-2.46, 9.27, 34.76], [-7.37, 3.04, 33.33], [-3.12, 8.7, 32.48], [-8.68, 1.91, 31.63], [-7.69, 4.75, 30.18], [-8.01, 2.49, 29.37], [-2.46, 9.29, 28.55], [-7.32, 3.05, 27.11], [-3.08, 8.73, 26.38], [-8.67, 1.9, 25.49], [-3.73, 8.17, 49.05], [-4.05, 5.91, 48.05], [-6.36, 5.89, 47.29], [-3.43, 6.45, 45.87], [-7.04, 5.31, 45.01], [-4.76, 5.3, 44.16], [-3.77, 8.14, 42.74], [-4.1, 5.87, 41.89], [-6.39, 5.87, 41.03], [-3.44, 6.44, 39.61], [-7.04, 5.3, 38.75], [-4.76, 5.31, 37.9], [-3.77, 8.14, 36.47], [-4.1, 5.87, 35.62], [-6.39, 5.87, 34.76], [-3.44, 6.44, 33.33], [-7.04, 5.3, 32.48], [-4.76, 5.31, 31.63], [-3.8, 8.13, 30.23], [-4.11, 5.87, 29.37], [-6.39, 5.87, 28.43], [-3.41, 6.48, 27.17], [-6.98, 5.26, 26.15], [-4.55, 5.28, 25.46], [-5.7, 2.51, 49.05], [-6.01, 0.25, 48.05], [-8.32, 0.23, 47.29], [-5.4, 0.79, 45.87], [-9.0, -0.35, 45.01], [-6.72, -0.37, 44.16], [-5.74, 2.47, 42.74], [-6.06, 0.21, 41.89], [-8.35, 0.21, 41.03], [-5.41, 0.77, 39.61], [-9.01, -0.36, 38.75], [-6.72, -0.36, 37.9], [-5.74, 2.47, 36.47], [-6.06, 0.21, 35.62], [-8.35, 0.21, 34.76], [-5.41, 0.77, 33.33], [-9.01, -0.36, 32.48], [-6.72, -0.36, 31.63], [-5.74, 2.46, 30.22], [-6.05, 0.2, 29.36], [-8.35, 0.21, 28.58], [-5.37, 0.83, 27.12], [-8.99, -0.33, 26.42], [-6.77, -0.13, 25.45], [-1.77, 5.9, 49.05], [-2.09, 3.65, 48.05], [-4.4, 3.63, 47.29], [-1.47, 4.18, 45.87], [-5.07, 3.04, 45.01], [-2.8, 3.03, 44.16], [-1.81, 5.87, 42.74], [-2.14, 3.6, 41.89], [-4.42, 3.61, 41.03], [-1.48, 4.17, 39.61], [-5.08, 3.04, 38.75], [-2.8, 3.04, 37.9], [-1.81, 5.87, 36.47], [-2.14, 3.6, 35.62], [-4.42, 3.61, 34.76], [-1.48, 4.17, 33.33], [-5.08, 3.04, 32.48], [-2.8, 3.04, 31.63], [-1.84, 5.85, 30.24], [-2.12, 3.6, 29.36], [-4.42, 3.61, 28.53], [-1.44, 4.21, 27.11], [-5.04, 3.07, 26.34], [-2.74, 3.13, 25.42]], "relaxed_positions_A": [[-5.89, -1.14, 6.95], [-3.93, -2.27, 7.58], [-5.88, -3.39, 9.12], [-5.89, -1.13, 10.61], [-3.92, -2.26, 11.28], [-5.89, -1.13, 13.05], [-3.92, -2.27, 13.71], [-5.89, -3.4, 15.2], [-5.89, -1.13, 16.69], [-3.92, -2.27, 17.35], [-5.93, -1.08, 19.21], [-3.9, -2.19, 19.77], [-5.87, -3.4, 21.47], [-5.89, -1.11, 22.76], [-4.08, -2.41, 23.96], [-7.85, 2.26, 6.95], [-5.89, 1.13, 7.58], [-7.85, 0.01, 9.12], [-7.85, 2.26, 10.61], [-5.88, 1.13, 11.28], [-7.85, 2.27, 13.05], [-5.89, 1.13, 13.71], [-7.85, 0.0, 15.2], [-7.85, 2.27, 16.69], [-5.89, 1.13, 17.35], [-7.91, 2.16, 19.28], [-5.89, 1.17, 19.83], [-7.92, -0.76, 21.57], [-7.88, 2.45, 22.69], [-5.94, 1.17, 22.31], [-3.93, 2.26, 6.95], [-1.96, 1.13, 7.58], [-3.92, 0.01, 9.12], [-3.93, 2.26, 10.61], [-1.96, 1.13, 11.28], [-3.92, 2.27, 13.05], [-1.96, 1.13, 13.71], [-3.92, 0.0, 15.2], [-3.92, 2.27, 16.69], [-1.96, 1.13, 17.35], [-3.91, 2.29, 19.31], [-1.85, 1.1, 19.85], [-3.53, -0.11, 21.35], [-3.82, 2.11, 22.7], [-3.37, 0.43, 24.15], [-5.89, 5.66, 6.95], [-3.93, 4.53, 7.58], [-5.88, 3.4, 9.12], [-5.89, 5.66, 10.61], [-3.92, 4.53, 11.28], [-5.89, 5.66, 13.05], [-3.92, 4.53, 13.71], [-5.89, 3.4, 15.2], [-5.89, 5.66, 16.69], [-3.92, 4.53, 17.35], [-5.88, 5.71, 19.1], [-4.03, 4.56, 19.86], [-6.18, 3.71, 21.22], [-5.81, 5.59, 22.7], [-3.7, 4.52, 22.36], [-7.85, -4.53, 6.95], [-7.85, 4.53, 7.58], [-7.85, -6.79, 9.12], [-7.85, -4.53, 10.61], [-7.85, 4.53, 11.28], [-7.85, -4.53, 13.05], [-7.85, 4.53, 13.71], [0.0, 0.0, 15.2], [-7.85, -4.53, 16.69], [-7.85, 4.53, 17.35], [-7.84, -4.52, 19.05], [-7.86, 4.55, 19.75], [-7.69, -6.53, 21.42], [-7.57, -4.47, 22.96], [-7.59, 4.55, 23.85], [-1.96, 5.66, 6.95], [-7.85, -2.27, 7.58], [-1.96, 3.4, 9.12], [-1.96, 5.66, 10.61], [-7.85, -2.26, 11.28], [-1.96, 5.66, 13.05], [-7.85, -2.27, 13.71], [-1.96, 3.4, 15.2], [-1.96, 5.66, 16.69], [-7.85, -2.27, 17.35], [-2.03, 5.65, 19.25], [-7.87, -2.32, 19.8], [-1.6, 2.83, 21.61], [-1.78, 5.53, 23.12], [-7.6, -2.4, 23.97], [-1.96, -1.14, 6.95], [-1.96, 7.92, 7.58], [-3.92, 6.8, 9.12], [-1.96, -1.13, 10.61], [-1.96, 7.93, 11.28], [-1.96, -1.13, 13.05], [-1.96, 7.93, 13.71], [-3.92, 6.8, 15.2], [-1.96, -1.13, 16.69], [-1.96, 7.93, 17.35], [-1.86, -1.16, 19.11], [-2.04, 7.87, 19.95], [-4.45, 7.17, 21.44], [-2.08, -1.22, 22.98], [-1.96, 7.84, 22.65], [-7.61, -3.16, 49.15], [-7.93, -5.41, 48.15], [-2.39, 1.36, 47.39], [-7.31, -4.88, 45.97], [-3.06, 0.78, 45.11], [-0.79, 0.77, 44.26], [-7.65, -3.19, 42.84], [-7.98, -5.46, 41.99], [-2.42, 1.34, 41.13], [-7.32, -4.89, 39.71], [-3.07, 0.77, 38.85], [-0.79, 0.78, 38.0], [-7.65, -3.19, 36.57], [-7.98, -5.46, 35.72], [-2.42, 1.34, 34.86], [-7.32, -4.89, 33.44], [-3.07, 0.77, 32.58], [-0.79, 0.78, 31.73], [-7.65, -3.18, 30.28], [-7.97, -5.43, 29.43], [-2.4, 1.35, 28.56], [-7.29, -4.85, 27.09], [-3.02, 0.8, 26.31], [-0.75, 0.73, 25.46], [-3.69, 0.24, 49.15], [-4.01, -2.02, 48.15], [-6.32, -2.03, 47.39], [-3.39, -1.48, 45.97], [-6.99, -2.62, 45.11], [-4.72, -2.63, 44.26], [-3.73, 0.21, 42.84], [-4.05, -2.06, 41.99], [-6.34, -2.05, 41.13], [-3.4, -1.49, 39.71], [-7.0, -2.63, 38.85], [-4.71, -2.62, 38.0], [-3.73, 0.21, 36.57], [-4.05, -2.06, 35.72], [-6.34, -2.05, 34.86], [-3.4, -1.49, 33.44], [-7.0, -2.63, 32.58], [-4.71, -2.62, 31.73], [-3.72, 0.2, 30.29], [-4.07, -2.07, 29.42], [-6.34, -2.05, 28.52], [-3.32, -1.42, 27.21], [-6.99, -2.48, 26.22], [-4.66, -2.65, 25.64], [-7.61, 4.77, 49.15], [-7.93, 2.51, 48.15], [-2.39, 9.29, 47.39], [-7.31, 3.05, 45.97], [-3.06, 8.71, 45.11], [-8.64, 1.9, 44.26], [-7.65, 4.74, 42.84], [-7.98, 2.47, 41.99], [-2.42, 9.27, 41.13], [-7.32, 3.04, 39.71], [-3.07, 8.7, 38.85], [-8.64, 1.91, 38.0], [-7.65, 4.74, 36.57], [-7.98, 2.47, 35.72], [-2.42, 9.27, 34.86], [-7.32, 3.04, 33.44], [-3.07, 8.7, 32.58], [-8.64, 1.91, 31.73], [-7.65, 4.75, 30.28], [-7.98, 2.49, 29.47], [-2.42, 9.29, 28.65], [-7.29, 3.05, 27.22], [-3.0, 8.71, 26.46], [-8.6, 1.9, 25.52], [-3.69, 8.17, 49.15], [-4.01, 5.91, 48.15], [-6.32, 5.9, 47.39], [-3.39, 6.45, 45.97], [-6.99, 5.31, 45.11], [-4.72, 5.3, 44.26], [-3.73, 8.14, 42.84], [-4.05, 5.87, 41.99], [-6.34, 5.88, 41.13], [-3.4, 6.44, 39.71], [-7.0, 5.3, 38.85], [-4.71, 5.31, 38.0], [-3.73, 8.14, 36.57], [-4.05, 5.87, 35.72], [-6.34, 5.88, 34.86], [-3.4, 6.44, 33.44], [-7.0, 5.3, 32.58], [-4.71, 5.31, 31.73], [-3.75, 8.11, 30.32], [-4.07, 5.87, 29.46], [-6.35, 5.86, 28.53], [-3.39, 6.45, 27.23], [-6.95, 5.26, 26.25], [-4.57, 5.28, 25.49], [-5.65, 2.51, 49.15], [-5.97, 0.25, 48.15], [-8.28, 0.23, 47.39], [-5.35, 0.79, 45.97], [-8.95, -0.35, 45.11], [-6.68, -0.36, 44.26], [-5.69, 2.47, 42.84], [-6.02, 0.21, 41.99], [-8.3, 0.21, 41.13], [-5.36, 0.77, 39.71], [-8.96, -0.36, 38.85], [-6.68, -0.36, 38.0], [-5.69, 2.47, 36.57], [-6.02, 0.21, 35.72], [-8.3, 0.21, 34.86], [-5.36, 0.77, 33.44], [-8.96, -0.36, 32.58], [-6.68, -0.36, 31.73], [-5.7, 2.45, 30.32], [-5.99, 0.19, 29.46], [-8.3, 0.2, 28.68], [-5.31, 0.8, 27.2], [-8.96, -0.3, 26.51], [-6.72, -0.15, 25.52], [-1.73, 5.91, 49.15], [-2.04, 3.65, 48.15], [-4.35, 3.63, 47.39], [-1.42, 4.19, 45.97], [-5.03, 3.05, 45.11], [-2.75, 3.03, 44.26], [-1.77, 5.87, 42.84], [-2.09, 3.61, 41.99], [-4.38, 3.61, 41.13], [-1.44, 4.17, 39.71], [-5.04, 3.04, 38.85], [-2.75, 3.04, 38.0], [-1.77, 5.87, 36.57], [-2.09, 3.61, 35.72], [-4.38, 3.61, 34.86], [-1.44, 4.17, 33.44], [-5.04, 3.04, 32.58], [-2.75, 3.04, 31.73], [-1.8, 5.85, 30.33], [-2.09, 3.6, 29.45], [-4.38, 3.59, 28.63], [-1.4, 4.2, 27.18], [-5.0, 3.06, 26.44], [-2.69, 3.1, 25.46]], "largest_force_eV_per_A": 0.033}, "notes_on_the_results": {"warnings": ["The joined cell has next to no gap in r²SCAN, so the offsets depend on how the states there are filled.", "The joined cell has rearranged, moving an atom of O in La₂O₃ by 1.7 Å, and another search could end elsewhere."]}, "run_times": ["structure search with the learned potential PET-MAD and D3 (249 atoms): 830 s on 16 vCPUs (AMD EPYC).", "r²SCAN+rVV10 potentials and edges of a bulk crystal in our DFT code, 2 runs (5 to 6 atoms): 6 to 9 s each on 16 vCPUs (AMD EPYC).", "HSE06 band edges of a bulk crystal in our DFT code, 2 runs (5 to 6 atoms): 7 to 8 s each on 16 vCPUs (AMD EPYC).", "r²SCAN+rVV10 relaxation of a slab in our DFT code, 3 runs (105 to 249 atoms): 71 to 1,947 s each on 16 vCPUs (AMD EPYC, Intel Xeon).", "r²SCAN+rVV10 single point of a slab in our DFT code (249 atoms): 708 s on 60 vCPUs (Intel Xeon).", "r²SCAN+rVV10 single point of a slab in our DFT code, 2 runs (105 to 144 atoms): 139 to 1,418 s each on 16 vCPUs (AMD EPYC, Intel Xeon)."]}